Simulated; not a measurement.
{"material": "amorphous Si₁₇S₈₃", "family": "chalcogenide glasses", "design": {"Ge": 0, "As": 0, "Sb": 0, "Si": 17, "Ga": 0, "chalcogens": {"S": 100}}, "nominal_atomic_percent": {"Si": 17, "S": 83.0}, "method": "One small cell of this glass, which a learned potential quenched from the melt. r²SCAN-D3 in the DFT code relaxed the atoms without spin, in a cell whose volume the potential had set, and HSE06 was run on the result. A gap lies between a cell's highest filled and lowest empty levels at Γ. The gap without tail states leaves about four orbitals per hundred atoms out of each band. The formation energy is from the elements' crystals, with no correction. The quench is many orders of magnitude faster than any real melt's, and the glass has no hydrogen or pores, so a deposited film may be denser or lighter. This composition may crystallise or unmix when it is really melted. In tests r²SCAN-D3 lowered the potential's resting cells by 20 to 75 meV/atom, so the potential's structures are approximate.", "check_against_measurements": "None of these values has been checked against measurements.", "atoms_in_the_cell": {"S": 65, "Si": 13}, "shows_crystalline_order": false, "formation_energy_ev_per_atom": -0.274, "r2scan_gap_ev": 2.151, "r2scan_gap_without_tail_states_ev": 2.607, "hse06_gap_ev": 2.931, "hse06_gap_without_tail_states_ev": 3.425, "relaxation": {"converged": true, "steps": 52, "energy_change_ev": -4.059, "largest_force_left_ev_per_angstrom": 0.041}, "structure_from_the_learned_potential": {"cubic_cell_side_angstrom": 13.193, "positions_angstrom": {"S": [[3.719, 11.067, 7.703], [12.115, 10.282, 11.551], [9.895, 3.659, 4.593], [10.301, 8.979, 4.445], [1.814, 9.178, 10.58], [5.086, 7.441, 3.813], [7.851, 10.367, 5.888], [10.331, 2.449, 9.774], [12.88, 7.504, 6.254], [0.885, 10.394, 1.627], [8.95, 2.625, 3.07], [12.931, 10.842, 6.132], [0.089, 1.137, 9.642], [11.908, 6.957, 11.276], [11.75, 13.002, 0.095], [2.394, 11.089, 0.418], [10.024, 0.427, 1.032], [8.155, 8.227, 11.698], [10.082, 12.677, 7.627], [4.659, 4.321, 13.078], [7.77, 6.054, 4.934], [13.105, 0.903, 6.063], [6.46, 0.548, 7.443], [10.935, 3.041, 7.881], [2.004, 7.707, 2.859], [10.546, 2.301, 1.768], [12.047, 2.325, 10.822], [10.616, 9.312, 8.068], [3.153, 6.988, 4.365], [10.367, 12.503, 4.418], [0.078, 5.535, 11.763], [4.941, 11.844, 2.946], [1.735, 9.704, 3.353], [5.985, 5.591, 3.988], [3.804, 4.658, 9.032], [4.535, 9.283, 7.012], [7.117, 2.238, 12.855], [7.23, 5.033, 10.67], [12.197, 6.362, 4.663], [7.696, 5.472, 0.967], [3.177, 1.224, 8.658], [0.963, 3.832, 7.447], [1.061, 3.456, 2.953], [11.042, 11.997, 11.625], [5.541, 10.971, 1.178], [12.779, 5.005, 0.538], [4.618, 6.042, 7.696], [0.407, 10.584, 10.102], [8.291, 4.254, 5.733], [10.502, 6.067, 10.029], [3.988, 9.783, 0.58], [5.293, 2.216, 2.735], [3.76, 12.24, 5.974], [1.903, 7.936, 8.896], [7.578, 10.596, 9.33], [11.499, 7.719, 3.319], [3.842, 0.837, 0.197], [7.623, 7.594, 8.128], [1.0, 1.509, 2.285], [2.305, 0.447, 3.473], [4.091, 2.744, 5.96], [1.472, 4.55, 1.279], [4.984, 8.348, 10.456], [7.288, 0.48, 5.525], [9.559, 5.498, 0.06]], "Si": [[4.093, 0.517, 2.286], [4.031, 7.908, 8.589], [12.873, 2.136, 7.794], [2.966, 3.133, 7.747], [4.388, 0.87, 6.941], [5.214, 2.389, 0.615], [11.562, 9.194, 6.164], [6.73, 4.324, 12.616], [8.848, 6.221, 11.372], [7.031, 8.611, 9.913], [11.638, 12.549, 6.139], [8.507, 9.508, 7.736], [8.869, 12.265, 5.908]]}}, "structure_relaxed_by_dft": {"cubic_cell_side_angstrom": 13.193, "positions_angstrom": {"S": [[3.492, 10.881, 7.986], [12.243, 10.336, 11.547], [9.199, 2.599, 4.265], [10.346, 8.659, 4.753], [2.104, 9.41, 10.9], [5.623, 7.73, 4.144], [8.015, 10.464, 6.288], [10.015, 2.497, 8.683], [13.088, 7.31, 6.459], [0.757, 10.003, 2.131], [8.444, 1.533, 2.585], [13.066, 10.604, 6.23], [12.853, 1.295, 9.498], [12.021, 6.692, 10.604], [12.291, 0.098, 13.096], [2.107, 11.2, 0.652], [11.173, 0.049, 1.562], [8.38, 7.581, 11.703], [10.51, 12.456, 8.026], [4.943, 4.792, 13.027], [8.291, 5.823, 4.42], [0.254, 0.591, 6.194], [6.532, 0.308, 8.224], [11.201, 3.297, 7.164], [2.715, 7.358, 2.614], [9.828, 1.697, 1.156], [11.319, 2.525, 10.23], [10.701, 9.101, 8.292], [3.792, 6.736, 4.194], [10.395, 12.551, 4.806], [0.442, 5.456, 10.534], [2.915, 13.078, 3.373], [2.028, 9.268, 3.404], [6.969, 6.61, 3.056], [4.142, 4.526, 9.017], [4.821, 9.331, 7.427], [6.288, 1.885, 12.556], [7.476, 4.415, 10.399], [12.013, 6.051, 5.189], [8.234, 4.686, 0.602], [3.294, 1.246, 9.09], [1.258, 3.735, 7.289], [12.836, 4.777, 1.901], [11.331, 12.116, 11.61], [4.604, 12.208, 2.685], [0.488, 4.047, 12.017], [4.241, 6.059, 7.586], [0.821, 10.86, 10.422], [7.784, 3.885, 4.957], [10.495, 5.824, 9.47], [3.896, 10.728, 1.208], [4.997, 2.671, 2.649], [3.678, 12.156, 6.401], [2.043, 8.025, 9.279], [7.768, 10.25, 9.782], [11.611, 7.367, 3.697], [2.833, 1.839, 0.353], [7.643, 7.462, 8.091], [13.116, 2.879, 2.646], [1.7, 2.981, 3.694], [4.355, 2.335, 6.197], [1.096, 5.091, 0.519], [5.179, 7.765, 10.623], [7.632, 0.741, 6.487], [10.016, 4.746, 12.718]], "Si": [[3.052, 1.833, 2.475], [4.093, 7.838, 8.774], [13.006, 2.176, 7.544], [3.176, 2.991, 7.871], [4.552, 0.616, 7.45], [4.738, 2.78, 0.53], [11.693, 8.967, 6.413], [6.795, 3.958, 12.361], [9.084, 5.679, 11.051], [7.187, 8.21, 10.044], [11.853, 12.354, 6.37], [8.609, 9.381, 8.021], [9.069, 12.326, 6.455]]}}, "run_times": ["a learned potential's quench at 0.5 K/ps in LAMMPS, 4 melts to a run, 4 runs (400 atoms): 4,321 to 4,569 s each on 4 vCPUs (Intel Xeon).", "a learned potential's quench of 6 small cells in LAMMPS (81 atoms): 223 s on 4 vCPUs (AMD EPYC).", "r²SCAN-D3 relaxation, 6 runs (78 to 82 atoms): 83 to 1,054 s each on 16 vCPUs (AMD EPYC, Intel Xeon).", "r²SCAN-D3 single point, 6 runs (78 to 82 atoms): 5 to 13 s each on 16 vCPUs (AMD EPYC, Intel Xeon).", "HSE06 single point, 5 runs (78 to 82 atoms): 12 to 29 s each on 16 vCPUs (AMD EPYC, Intel Xeon).", "HSE06 single point (81 atoms): 144 s on 16 vCPUs (AMD EPYC)."]}